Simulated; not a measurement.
{"series": "Adsorption of NHx on fluorinated monoclinic ZrO₂(001), with 7.5 bridging F per nm²", "what_changes": "the number of H", "about": "These values are gathered from the members' own records, and the series may have further members that aren't given here. A pair of members is compared in the methods that have both. The methods disagree on it if two put it in opposite orders, each by more than any stated margin, and it's otherwise too close to tell if one is within that margin. Signs are counted likewise. A percentage is null where the mean size is within the margin. Agreement between methods doesn't show that they're right.", "quantities": [{"quantity": "adsorption energy, in eV", "methods_and_checks": ["Plane-wave PAW DFT, with one adsorbate in a periodic slab's cell. A learned potential proposed the poses, r²SCAN+rVV10 relaxed the best, and the other functionals took its lowest structure, which they relaxed again on metals and left as it was elsewhere, so another form may be lower in them. Each value is for the lowest structure found in which the adsorbate stays whole, counted from the clean slab and the free adsorbate, and is negative for binding. A member that reacted in every start, or in effect in its lowest structure, is missing. Reactions weren't searched for and no barrier was calculated, so a member with no remark on a lower product may be only metastable too. Members can also differ in their cell, as each one's coverage shows, and unlike surfaces in their slab's thickness and in how fully they're ended."], "members": [{"member": "N", "note": "0.9 per nm²; N bonded to the surface's Zr at 2.03 Å, with 1 Zr–O bond of the slab opened; its class is unchecked against measurements", "r²SCAN+rVV10": -1.65, "rev-vdW-DF2": -2.05, "RPBE-D3": -1.82, "HSE06-D3": -1.7, "ωB97M-V": -1.45}, {"member": "NH2", "note": "0.9 per nm²; N bonded to the surface's Zr at 2.35 Å, hydrogen-bonded; its class is unchecked against measurements", "r²SCAN+rVV10": -1.26, "rev-vdW-DF2": -1.16, "RPBE-D3": -1.01, "HSE06-D3": -1.19, "ωB97M-V": -1.24}, {"member": "NH3", "note": "0.9 per nm²; N bonded to the surface's Zr at 2.37 Å, hydrogen-bonded; its class is unchecked against measurements", "r²SCAN+rVV10": -1.47, "rev-vdW-DF2": -1.34, "RPBE-D3": -1.26, "HSE06-D3": -1.44, "ωB97M-V": -1.48}], "agreement": {"margin": 0.05, "all methods": {"on_each_member's_sign": {"agree": 3, "disagree": 0}, "on_each_pair's_order": {"agree": 2, "disagree": 0, "too_close_to_tell": 1}}, "rev-vdW-DF2 against r²SCAN+rVV10": {"on_each_member's_sign": {"agree": 3, "disagree": 0}, "on_each_pair's_order": {"agree": 3, "disagree": 0}, "mean_difference": -0.0567, "mean_absolute_difference_as_percent_of_the_mean_size": 14.4, "mean_absolute_difference_in_changes_between_members_as_percent_of_their_mean_size": 135.9}, "RPBE-D3 against r²SCAN+rVV10": {"on_each_member's_sign": {"agree": 3, "disagree": 0}, "on_each_pair's_order": {"agree": 3, "disagree": 0}, "mean_difference": 0.0967, "mean_absolute_difference_as_percent_of_the_mean_size": 14.4, "mean_absolute_difference_in_changes_between_members_as_percent_of_their_mean_size": 107.7}, "HSE06-D3 against r²SCAN+rVV10": {"on_each_member's_sign": {"agree": 3, "disagree": 0}, "on_each_pair's_order": {"agree": 3, "disagree": 0}, "mean_difference": 0.0167, "mean_absolute_difference_as_percent_of_the_mean_size": 3.4, "mean_absolute_difference_in_changes_between_members_as_percent_of_their_mean_size": 30.8}, "ωB97M-V against r²SCAN+rVV10": {"on_each_member's_sign": {"agree": 3, "disagree": 0}, "on_each_pair's_order": {"agree": 2, "disagree": 0, "too_close_to_tell": 1}, "mean_difference": 0.07, "mean_absolute_difference_as_percent_of_the_mean_size": 5.3, "mean_absolute_difference_in_changes_between_members_as_percent_of_their_mean_size": 53.8}}}]}